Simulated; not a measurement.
{"property": "segregation of a dopant, solute or vacancy to a planar fault", "host": "Ge", "host_structure": "diamond-cubic", "fault": "intrinsic stacking fault on (1 1 1)", "guest": "B on a site of Ge, neutral, with its carrier, as in a heavily doped crystal", "series": ["Guests on sites of Ge at the intrinsic stacking fault on (1 1 1) in diamond-cubic Ge"], "definition": "A segregation energy is that of the cell with the guest at a site, less that with it at the reference, 12.7 Å from the fault's middle. A negative one means that the fault binds the guest. The record is for this charge alone, which needn't be the stable one. The dopant's carrier stays in the cell, at 2.3×10²⁰ per cm³, so a shallow one stands for a heavily doped crystal, and not for a lone neutral dopant.", "method": "r²SCAN in VASP 6.6.1, with plane waves and PAW, in a fixed periodic cell of 192 sites, in which the faults lie 26 Å apart and the guest 13.9 Å from its images. The learned potential PET-MAD, which knows no charge, relaxed 20 starts, with the guest or its neighbours pushed off each site. r²SCAN relaxed every atom, from each ideal site, shaken and without symmetry. It took the PAW files Ge and B, and our own optimiser moved the atoms. Any Bader charges are critic2's, on VASP's grid, and any moments are within the PAW spheres. The plane waves had a cutoff of 400 eV, with Gaussian smearing of 0.05 eV, and energies are taken to zero width. It was relaxed on 3×3×1 k-points, and its energy is on 5×5×2. Each final structure was run with and without spin, on the coarser mesh, unless it had closed shells and a gap of over 0.4 eV, and the lower state kept. HSE06 and PBEsol repeated the main sites as single points on r²SCAN's structures, at 400 and 400 eV. The structures were scaled by 1.004 for PBEsol, which brings the pure host to that functional's own volume. HSE06 began from r²SCAN's spin, at the one k-point (¼, ¼, ¼) and with a coarser grid for the orbitals, and its energies add r²SCAN's change from those to its own mesh and grid. There is no spin–orbit coupling, and no vibration or temperature. Neighbours are listed out to 3.00 Å, or to 1.22 times the nearest one's distance if that is more. The clean fault's and the perfect crystal's values are from smaller cells, with their own meshes and cutoffs.", "known_errors": "No segregation energy has been checked against a measurement. Wider or longer cells moved ten guests' energies by 0.003 eV (3%) on average, and at most by 0.019. A search with about three times the starts, and harder shakes, changed one of 32 cases drawn at random by over 0.01 eV: an interstitial H, by 0.08. None of those guests had a lone pair. Any checks and tests that are quoted were made in another program, our DFT code, on like cells. On 33 cases in semiconductors, the two programs' segregation energies differed on average by 0.005 eV (2%) in r²SCAN and 0.004 (2%) in HSE06, and at most by 0.04 of 1.5 eV.", "doubts": ["Some of these results are doubtful; see the notes after them."], "segregation_energy_on_the_site_nearest_the_fault's_middle_eV": {"r2SCAN": 0.045, "HSE06": 0.03, "PBEsol": 0.039}, "agreement": "The methods agree on the sign. They span 0.015, or 39% of their mean size.", "lowest_site_near_the_fault": {"height_ang": -3.71, "segregation_energy_eV": {"r2SCAN": -0.01, "HSE06": -0.016, "PBEsol": -0.01}}, "sites": [{"height_ang": -0.41, "segregation_energy_eV": {"r2SCAN": 0.045, "HSE06": 0.03, "PBEsol": 0.039}, "r2SCAN": {"without_the_guest": {"stacking": "hexagonal", "neighbours_ang": "3 Ge at 2.462, 1 Ge at 2.476"}, "neighbours_ang": "3 Ge at 2.155, 1 Ge at 2.171", "move_off_the_site_ang": 0.0, "bader_charge_e": -0.3, "segregation_on_the_coarser_mesh_eV": 0.066}}, {"height_ang": -2.89, "segregation_energy_eV": {"r2SCAN": 0.038, "HSE06": 0.026, "PBEsol": 0.035}, "r2SCAN": {"without_the_guest": {"stacking": "hexagonal", "neighbours_ang": "3 Ge at 2.460, 1 Ge at 2.476"}, "neighbours_ang": "3 Ge at 2.156, 1 Ge at 2.175", "move_off_the_site_ang": 0.0, "bader_charge_e": -0.3, "segregation_on_the_coarser_mesh_eV": 0.057}}, {"height_ang": -3.71, "segregation_energy_eV": {"r2SCAN": -0.01, "HSE06": -0.016, "PBEsol": -0.01}, "r2SCAN": {"without_the_guest": {"stacking": "cubic", "neighbours_ang": "4 Ge at 2.460"}, "neighbours_ang": "1 Ge at 2.148, 3 Ge at 2.157", "move_off_the_site_ang": 0.0, "bader_charge_e": -0.3, "segregation_on_the_coarser_mesh_eV": 0.004}}, {"height_ang": -10.27, "segregation_energy_eV": {"r2SCAN": -0.002}, "r2SCAN": {"without_the_guest": {"stacking": "cubic", "neighbours_ang": "4 Ge at 2.459"}, "neighbours_ang": "1 Ge at 2.150, 3 Ge at 2.157", "move_off_the_site_ang": 0.01, "bader_charge_e": -0.3, "segregation_on_the_coarser_mesh_eV": -0.002}}, {"height_ang": -12.73, "role": "the reference", "stands_at_eV": 0.0, "r2SCAN": {"without_the_guest": {"stacking": "cubic", "neighbours_ang": "4 Ge at 2.459"}, "neighbours_ang": "1 Ge at 2.149, 3 Ge at 2.157", "move_off_the_site_ang": 0.0, "bader_charge_e": -0.3}}], "relaxation_volume_at_the_reference_from_the_cell's_pressure_r2SCAN_ang3": -22.3, "clean_fault_r2SCAN": {"energy_mJ_per_m2": 77.3, "expansion_along_the_normal_ang": 0.038, "volume_for_each_site_ang3": 22.94}, "perfect_crystal_r2SCAN": {"space_group": "Fd-3m (227)", "unstrained_cell_to_which_the_indices_refer": {"a_ang": 5.68, "b_ang": 5.68, "c_ang": 5.68, "alpha": 90.0, "beta": 90.0, "gamma": 90.0}, "bulk_modulus_at_fixed_shape_and_sites_GPa": 73, "unstrained_gap_on_its_own_denser_mesh_eV": 0.37}, "structures_r2SCAN": {"about": "The atoms are those nearest the guest, in Å from it, with z along the fault's normal.", "cell_ang": [[12.049, -6.957, 0.0], [0.0, 13.913, 0.0], [0.0, 0.0, 26.272]], "at_a_height_of_-0.41_ang": ["B 0.000 0.000 0.000", "Ge -0.001 -2.029 0.724", "Ge 1.758 1.016 0.722", "Ge -1.758 1.015 0.724", "Ge 0.001 0.001 -2.171", "Ge 1.959 -3.407 0.002", "Ge 3.931 0.007 0.001", "Ge -1.960 -3.408 0.002", "Ge -3.932 0.008 0.002", "Ge -1.972 3.402 0.002", "Ge 1.972 3.403 0.002", "Ge 1.969 1.138 3.216", "Ge 0.000 -2.272 3.218", "Ge -1.969 1.138 3.218", "Ge 0.000 -2.256 -3.240", "Ge -1.954 1.128 -3.240", "Ge 1.955 1.130 -3.241", "Ge 0.000 0.002 4.145"], "at_the_reference": ["B 0.000 0.000 0.000", "Ge -0.003 0.000 2.149", "Ge 1.761 1.018 -0.718", "Ge -0.001 -2.034 -0.718", "Ge -1.762 1.017 -0.718", "Ge 1.952 -1.128 3.208", "Ge -0.002 2.257 3.208", "Ge -1.957 -1.128 3.208", "Ge 0.000 -2.279 -3.195", "Ge -1.974 1.140 -3.194", "Ge 1.974 1.141 -3.195", "Ge 3.933 0.010 -0.012", "Ge 1.957 -3.412 -0.012", "Ge 1.975 3.402 -0.012", "Ge -1.959 -3.412 -0.012", "Ge -3.934 0.011 -0.012", "Ge -1.977 3.401 -0.012"]}, "notes_on_the_results": {"doubts": ["In HSE06 a structure had a closed gap at its one k-point."]}, "run_times": ["r²SCAN relaxation of the perfect crystal, in VASP (2 atoms): 169 s on 16 vCPUs (AMD EPYC).", "r²SCAN relaxation of a fault, with single points of it and of the perfect crystal, in VASP (16 atoms): 243 s on 32 vCPUs (AMD EPYC).", "a search of a guest's sites and forms on the learned potential PET-MAD (192 atoms): 103 s on 16 vCPUs (AMD EPYC).", "r²SCAN runs of the wide cell without a guest, in VASP, 2 runs (192 atoms): 2,463 to 3,883 s each on 32 vCPUs (AMD EPYC).", "r²SCAN relaxation and single point of a guest at one site, in VASP, 5 runs (192 atoms): 11,196 to 15,487 s each on 32 vCPUs (AMD EPYC).", "HSE06 single points on r²SCAN's structures, in VASP, 4 runs (192 atoms): 2,068 to 2,934 s each on 32 vCPUs (AMD EPYC).", "PBEsol search for the perfect crystal's volume, in VASP (2 atoms): 15 s on 16 vCPUs (AMD EPYC).", "PBEsol single points on r²SCAN's structures, in VASP, 4 runs (192 atoms): 5,099 to 7,001 s each on 32 vCPUs (AMD EPYC)."]}